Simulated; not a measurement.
{"material": "Fm-3m LaAs(100) on Pn-3m Cu₂O(110)", "family": "junctions of semiconductors and insulators", "design": {"substrate": "Cu2O", "film": "LaAs", "fit": 1}, "method": "Our DFT code. r²SCAN+rVV10 with PAW at 480 eV and a dipole correction, on two stoichiometric slabs that meet at one interface, in vacuum. A metal's slab is about 12 Å thick, and another's about 18 to 22 Å, or less in the densest crystals. The learned potential PET-MAD, with D3, thins the strained film, relaxes each slab's far face, and searches the placings of a few stored endings. It moves a magnetic metal, and some other magnets, only as a whole, and those thin as a usual metal does. For up to three pairs of endings, DFT then relaxes up to 6 Å on each side of the interface, with the rest of the film rigid, and the same atoms of each slab alone. The values are those of the pair with the highest work of separation less the cost of its two cuts, which is the potential's less what the bare slabs gain in DFT. Band edges are the unstrained bulk crystals' in HSE06, plus spin–orbit shifts from r²SCAN in VASP where an element is as heavy as Cu (in a magnet, only with Se, Br, Te or I). They are lined up by the atoms' potentials in each slab's middle, and followed to the interface along any field there. Where a metal's carriers enter r²SCAN's own bands, they are read just behind the relaxed atoms. The crystals were relaxed once beforehand in VASP's r²SCAN+rVV10, and PET-MAD ranked their faces.", "check_against_measurements": {"summary": "The valence offsets were compared with published measurements on 103 pairs, whatever face was measured, and the conduction offsets on 40, many of them derived from measured gaps. They were 0.91 and 0.93 eV off (root mean square). Half of the valence offsets were within 0.38 eV, but 19 missed by over 1 eV, and the worst by 3.9 eV. Sorted afterwards, those with a face that is said to be made neutral by a partly filled plane, or with a warning of a field, did no better than predicting no change, and those with a gap of over 6 eV were about 1.2 eV off. The work and the dipole are unchecked. About a fifth of the library was added after this comparison: most of its magnets, ordered alloys and semimetals, every crystal of over 24 atoms, and those with Pr, Nd or a noble gas.", "properties": {"valence offset": {"bar": "missed, with a mean error in a change of 0.92 eV, against a bar of 0.35 and 1.76 for predicting no change", "least_change_taken_as_resolved": "0.95 eV"}, "conduction offset": {"bar": "missed, with a mean error in a change of 0.70 eV, against a bar of 0.35 and 1.42 for predicting no change", "least_change_taken_as_resolved": "0.95 eV"}}}, "known_limit": "Our DFT code often warns that a k-mesh, which is shifted off Γ, lacks the crystal's symmetry. For 107 bulk crystals with that warning, the HSE06 gaps were within 0.1 eV of VASP's. Its effect on the slabs is untested.", "no_result": "LaAs has no gap in HSE06 with spin–orbit coupling.", "run_times": ["structure search with the learned potential PET-MAD and D3 (208 atoms): 258 s on 16 vCPUs (Intel Xeon).", "r²SCAN+rVV10 potentials and edges of a bulk crystal in our DFT code, 2 runs (2 to 6 atoms): 5 to 6 s each on 16 vCPUs (AMD EPYC).", "HSE06 band edges of a bulk crystal in our DFT code, 2 runs (2 to 6 atoms): 5 to 9 s each on 16 vCPUs (AMD EPYC)."]}